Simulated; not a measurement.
{"material": "I-42m Cu₂HgSiTe₄(110) on I4mm Pb₂ZrTiO₆(100) [perovskite (110)]", "family": "junctions of semiconductors and insulators", "design": {"substrate": "Pb2ZrTiO6", "film": "Cu2HgSiTe4", "fit": 1}, "method": "One abrupt interface between two stoichiometric slabs in vacuum, at 0 K, with the film strained to the substrate. Indices are on the axes of each space group's standard setting. Each crystal was relaxed beforehand in r²SCAN+rVV10 in VASP. The learned potential PET-MAD ranked its faces and endings, and with D3 chose the arrangement, and but for magnetic metals and some other magnets set the film's thinning and inner displacements and each slab's far face, which DFT holds as they are. r²SCAN+rVV10 in our DFT code (PAW, 480 eV, dipole correction) relaxed up to 6 Å on each side of the interface, and the same atoms of each slab alone, for up to three pairs of endings. The values are those of the pair with the highest work of separation less the cost of its two cuts, which is the potential's less what the bare slabs gain in DFT. That pair's bare substrate is then looked up in a table, made once beforehand, of the slabs that this library's calculations relaxed for the same cut of that face. The lowest in the same cell and on the same k-mesh is taken, unless one on another mesh, or in a smaller cell that tiles this one, is clearly lower. Any with more paired anions is passed over. The table's slab is run as it stands, in this cell and on this k-mesh, and here it's 0.24 J/m² lower than the search's own. So the work of separation, the substrate's bare levels and the dipole are that slab's. The bare film is the search's own, and may not be its lowest. The film is then joined to that slab again, as it is wherever under 0.5 J/m² of work is left. On that build the new cell ends within 0.05 J/m² of the first, so the first is reported, with none of its values from that build. The field that carries the joined cell's band edges to the interface is still fitted with the search's own slab. Band edges are those of the unstrained bulk crystals in HSE06, plus any spin–orbit shift, lined up by the atoms' potentials in each slab's middle, and followed to the interface along any field there. The spin–orbit shifts of Pb₂ZrTiO₆ and Cu₂HgSiTe₄ are HSE06's own, on that build. They're how far the whole zone's edges move, against the mean potential, when the coupling is turned on.", "check_against_measurements": {"summary": "The valence offsets were compared with published measurements on 103 pairs, whatever face was measured, and the conduction offsets on 40, many of them derived from measured gaps. They were 0.91 and 0.93 eV off (root mean square). Half of the valence offsets were within 0.38 eV, but 19 missed by over 1 eV, and the worst by 3.9 eV. Sorted afterwards, those with a face that is said to be made neutral by a partly filled plane, or with a warning of a field, did no better than predicting no change, and those with a gap of over 6 eV were about 1.2 eV off. The work and the dipole are unchecked. About a fifth of the library was added after this comparison: most of its magnets, ordered alloys and semimetals, every crystal of over 24 atoms, and those with Pr, Nd or a noble gas.", "properties": {"valence offset": {"bar": "missed, with a mean error in a change of 0.92 eV, against a bar of 0.35 and 1.76 for predicting no change", "least_change_taken_as_resolved": "0.95 eV"}, "conduction offset": {"bar": "missed, with a mean error in a change of 0.70 eV, against a bar of 0.35 and 1.42 for predicting no change", "least_change_taken_as_resolved": "0.95 eV"}}}, "known_limit": "Our DFT code often warns that a k-mesh, which is shifted off Γ, lacks the crystal's symmetry. For 107 bulk crystals with that warning, the HSE06 gaps were within 0.1 eV of VASP's. Its effect on the slabs is untested.", "warnings": ["Pb₂ZrTiO₆ is a small ordered cell, which stands for a crystal whose mixed atoms are usually disordered. Its gap and band edges may differ from a random one's by a few tenths of an eV.", "Nothing tests how far the two crystals would react in time, or whether this interface could be grown. Other faces, endings or oxygen contents can give very different values."], "caution": "Some of these results are doubtful; see the notes after them.", "substrate": {"formula": "Pb2ZrTiO6", "space_group": "I4mm", "lattice_lengths_A": [5.683, 5.683, 8.287], "face": "(100)", "cells_in_the_ending": 1, "outer_planes_before_relaxing": "O₂, Pb₂ZrTiO₂ at 1.5 Å, O₄ at 2.9 Å (the cut goes through a plane of O₄, and leaves it partly filled, with O₂)", "on_the_relaxed_bare_face": "each element's outermost atom lies at a depth of 0.0 Å for Pb, 0.5 Å for O, 1.9 Å for Zr and 2.3 Å for Ti", "hse06_gap_eV": 3.11, "r2scan_rvv10_gap_without_spin_orbit_coupling_eV": 2.58, "spin_orbit_coupling_included": true, "bare_ionisation_energy_eV": 5.48, "bare_electron_affinity_eV": 2.36}, "film": {"formula": "Cu2HgSiTe4", "space_group": "I-42m", "lattice_lengths_A": [6.121, 6.121, 11.793], "face": "(110)", "cells_in_the_ending": 1, "outer_planes_before_relaxing": "CuTe, HgSiTe₂ at 2.2 Å (the cut goes through a plane of Cu₂Te₂, and leaves it partly filled, with CuTe)", "on_the_relaxed_bare_face": "each element's outermost atom lies at a depth of 0.0 Å for Te, 0.6 Å for Hg, 0.7 Å for Cu and 2.1 Å for Si", "note": "The lattice lengths are the unstrained crystal's, and the bare levels the strained film's.", "hse06_gap_eV": 0.62, "r2scan_rvv10_gap_without_spin_orbit_coupling_eV": 0.3, "spin_orbit_coupling_included": true, "bare_ionisation_energy_eV": 5.19, "bare_electron_affinity_eV": 4.57}, "fit": "2 cells of Cu₂HgSiTe₄(110) on 2 of Pb₂ZrTiO₆(100), with [1-10] along [001], in 94.2 Å² and 236 atoms; the film is strained by −3.6% and −4.3% in the plane and +3.6% along its normal", "values": {"valence_offset_eV": 2.5, "conduction_offset_eV": 0.01, "work_of_separation_J_per_m2": 0.35, "shortest_distance_across_A": 1.9, "interface_dipole_eV": 2.21, "alignment": "between types I and II, as the two conduction edges are nearly level"}, "standard_errors": {"valence_offset_eV": 0.9, "conduction_offset_eV": 0.9, "work_of_separation_J_per_m2": 0.02, "shortest_distance_across_A": 0.45, "interface_dipole_eV": 0.9}, "definitions": {"valence_offset_eV": "The film's valence edge less the substrate's.", "conduction_offset_eV": "The film's conduction edge less the substrate's.", "work_of_separation_J_per_m2": "The energy to part the interface into two relaxed slabs, with the film still strained.", "shortest_distance_across_A": "The shortest distance between an atom of the substrate and one of the film.", "interface_dipole_eV": "How far joining raises the film's levels against the substrate's, from where a common vacuum level puts them.", "standard_errors": "Rough allowances for tied endings or joined cells, a field in a slab, charge in r²SCAN's bands or a semimetal's gap on the k-mesh. They aren't statistical, and leave out the method's own error."}, "search": ["the learned potential PET-MAD, with D3's dispersion, relaxed 32 placings, and has a work of separation of 0.56 J/m² for this one, against its own bare slabs", "Pb₂ZrTiO₆ ends, before relaxing and in one cell of its face, in O₂, Pb₂ZrTiO₂ at 1.5 Å, O₄ at 2.9 Å (the cut goes through a plane of O₄, and leaves it partly filled, with O₂)", "Cu₂HgSiTe₄ ends, before relaxing and in one cell of its face, in CuTe, HgSiTe₂ at 2.2 Å (the cut goes through a plane of Cu₂Te₂, and leaves it partly filled, with CuTe)", "Pb₂ZrTiO₆'s indices are on its ordered cell's axes, and its (100) is the (110) face of its parent perovskite"], "other_endings": [], "bonding": "shortest distance across 1.90 Å (Cu–O, the film's atom first); contacts within 1.17 times their covalent radii and 0.7 Å of both atoms' shortest: Cu–O 2.1 per nm² at 1.90–1.95 Å, Te–O 1.1 per nm² at 2.06 Å, Te–Zr 1.1 per nm² at 3.07 Å, Te–Pb 1.1 per nm² at 3.20 Å", "structure": {"cell_A": [[0.0, 8.287, 0.0], [-11.366, 0.0, 0.0], [0.0, 0.0, 60.48]], "symbols": "O O Pb Pb Zr Ti O O O O O O Pb Pb Zr Ti O O O O O O Pb Pb Zr Ti O O O O O O Pb Pb Zr Ti O O O O O O Pb Pb Zr Ti O O O O O O Pb Pb Zr Ti O O O O O O Pb Pb Zr Ti O O O O O O Pb Pb Zr Ti O O O O O O Pb Pb Zr Ti O O O O O O Pb Pb Zr Ti O O O O O O Pb Pb Zr Ti O O O O O O Pb Pb Zr Ti O O O O O O Pb Pb Zr Ti O O O O O O Pb Pb Zr Ti O O O O Cu Te Hg Si Te Te Te Cu Cu Te Hg Si Te Te Te Cu Cu Te Hg Si Te Te Te Cu Cu Te Hg Si Te Te Te Cu Cu Te Hg Si Te Te Te Cu Cu Te Hg Si Te Te Te Cu Cu Te Hg Si Te Te Te Cu Cu Te Hg Si Te Te Te Cu Cu Te Hg Si Te Te Te Cu Cu Te Hg Si Te Te Te Cu Cu Te Hg Si Te Te Te Cu Cu Te Hg Si Te Te Te Cu", "substrate_atoms": 140, "positions_from_the_learned_potential_A": [[-3.87, 6.65, 6.58], [-1.33, 2.4, 6.54], [-2.9, 0.2, 7.54], [-2.56, 4.22, 7.27], [-11.12, 6.49, 7.72], [-0.09, 2.33, 7.81], [-5.88, 4.53, 7.68], [-11.07, 0.46, 7.77], [-1.11, 2.46, 9.3], [-3.96, 2.71, 8.66], [-4.41, 6.54, 9.36], [-1.64, 6.8, 8.92], [-0.1, 4.3, 10.61], [-11.21, 0.11, 10.56], [-2.87, 2.4, 10.41], [-2.76, 6.5, 10.41], [-3.03, 0.43, 10.38], [-2.65, 4.66, 10.48], [-4.22, 6.78, 11.86], [-1.46, 6.78, 11.86], [-1.38, 2.64, 11.94], [-4.3, 2.64, 11.94], [-2.84, 0.07, 13.32], [-2.84, 4.21, 13.32], [-0.0, 6.49, 13.32], [-0.0, 2.36, 13.32], [-5.68, 4.54, 13.32], [-0.0, 0.53, 13.32], [-1.38, 2.64, 14.7], [-4.3, 2.64, 14.7], [-4.22, 6.78, 14.78], [-1.46, 6.78, 14.78], [-0.0, 4.21, 16.16], [-0.0, 0.07, 16.16], [-2.84, 2.35, 16.16], [-2.84, 6.51, 16.16], [-2.84, 0.39, 16.16], [-2.84, 4.67, 16.16], [-4.22, 6.78, 17.54], [-1.46, 6.78, 17.54], [-1.38, 2.64, 17.63], [-4.3, 2.64, 17.63], [-2.84, 0.07, 19.01], [-2.84, 4.21, 19.01], [-0.0, 6.49, 19.01], [-0.0, 2.36, 19.01], [-5.68, 4.54, 19.01], [-0.0, 0.53, 19.01], [-1.38, 2.64, 20.38], [-4.3, 2.64, 20.38], [-4.32, 6.75, 20.59], [-1.57, 6.8, 20.36], [-11.27, 4.32, 21.72], [-0.23, 0.17, 21.66], [-2.84, 2.4, 21.85], [-2.92, 6.47, 21.89], [-2.72, 0.42, 21.87], [-2.92, 4.67, 21.8], [-4.02, 6.77, 23.47], [-1.21, 6.65, 22.92], [-1.54, 2.63, 23.46], [-4.46, 2.49, 23.1], [-2.74, 0.08, 24.85], [-2.63, 4.28, 25.91], [-0.1, 6.54, 24.51], [-5.51, 2.43, 24.54], [-5.67, 4.44, 24.74], [-0.1, 0.47, 24.63], [-4.3, 2.31, 25.88], [-1.63, 6.53, 25.76], [-9.55, 6.65, 6.58], [-7.01, 2.4, 6.54], [-8.59, 0.2, 7.54], [-8.25, 4.22, 7.27], [-5.44, 6.49, 7.72], [-5.77, 2.33, 7.81], [-0.2, 4.53, 7.68], [-5.39, 0.46, 7.77], [-6.79, 2.46, 9.3], [-9.64, 2.71, 8.66], [-10.09, 6.54, 9.36], [-7.32, 6.8, 8.92], [-5.78, 4.3, 10.61], [-5.52, 0.11, 10.56], [-8.56, 2.4, 10.41], [-8.44, 6.5, 10.41], [-8.71, 0.43, 10.38], [-8.34, 4.66, 10.48], [-9.9, 6.78, 11.86], [-7.15, 6.78, 11.86], [-7.06, 2.64, 11.94], [-9.99, 2.64, 11.94], [-8.52, 0.07, 13.32], [-8.52, 4.21, 13.32], [-5.68, 6.49, 13.32], [-5.68, 2.36, 13.32], [-11.37, 4.54, 13.32], [-5.68, 0.53, 13.32], [-7.06, 2.64, 14.7], [-9.99, 2.64, 14.7], [-9.9, 6.78, 14.78], [-7.15, 6.78, 14.78], [-5.68, 4.21, 16.16], [-5.68, 0.07, 16.16], [-8.52, 2.35, 16.16], [-8.52, 6.51, 16.16], [-8.52, 0.39, 16.16], [-8.52, 4.67, 16.16], [-9.9, 6.78, 17.54], [-7.15, 6.78, 17.54], [-7.06, 2.64, 17.63], [-9.99, 2.64, 17.63], [-8.52, 0.07, 19.01], [-8.52, 4.21, 19.01], [-5.68, 6.49, 19.01], [-5.68, 2.36, 19.01], [-11.37, 4.54, 19.01], [-5.68, 0.53, 19.01], [-7.06, 2.64, 20.38], [-9.99, 2.64, 20.38], [-10.03, 6.76, 20.62], [-7.31, 6.71, 20.34], [-5.66, 4.26, 21.71], [-5.71, 0.14, 21.94], [-8.5, 2.34, 21.9], [-8.52, 6.56, 21.87], [-8.35, 0.36, 21.96], [-8.69, 4.67, 21.98], [-9.53, 6.8, 23.55], [-6.84, 6.53, 22.94], [-7.2, 2.66, 23.42], [-10.01, 2.47, 23.32], [-8.36, 0.29, 24.72], [-8.64, 4.52, 24.49], [-5.78, 6.4, 24.65], [-0.11, 2.34, 24.48], [-11.08, 4.59, 24.46], [-5.97, 0.49, 24.52], [-0.68, 2.8, 26.24], [-7.59, 6.6, 25.62], [-3.66, 3.83, 53.06], [-5.14, 2.16, 53.94], [-0.92, 2.22, 50.9], [-0.53, 6.66, 51.75], [-2.13, 4.71, 51.41], [-2.32, 0.14, 51.88], [-4.82, 2.49, 49.59], [-8.83, 4.7, 49.48], [-3.42, 4.55, 49.24], [-10.3, 2.6, 49.04], [-0.49, 6.69, 47.07], [-0.51, 2.56, 47.08], [-2.13, 0.65, 47.08], [-2.13, 4.46, 47.08], [-10.41, 2.54, 45.03], [-3.32, 4.62, 44.84], [-8.99, 4.61, 44.84], [-4.72, 2.54, 44.64], [-0.49, 2.55, 42.59], [-0.51, 6.7, 42.6], [-2.13, 4.79, 42.6], [-2.13, 0.32, 42.6], [-4.73, 2.54, 40.54], [-9.0, 4.62, 40.35], [-8.99, 0.47, 40.36], [-10.4, 2.54, 40.16], [-0.49, 6.69, 38.11], [-0.51, 2.56, 38.11], [-2.13, 0.65, 38.12], [-2.13, 4.46, 38.11], [-10.41, 2.54, 36.06], [-3.32, 4.62, 35.87], [-8.99, 4.61, 35.87], [-4.72, 2.54, 35.68], [-0.49, 2.55, 33.62], [-0.51, 6.7, 33.63], [-2.13, 4.79, 33.63], [-2.13, 0.32, 33.63], [-4.82, 2.55, 31.56], [-8.91, 4.63, 31.34], [-3.45, 4.66, 31.45], [-10.34, 2.56, 31.28], [-0.91, 6.72, 29.65], [-0.44, 2.71, 29.29], [-2.07, 0.82, 28.95], [-2.29, 4.41, 29.13], [-10.32, 3.41, 27.33], [-4.07, 1.03, 27.28], [-9.34, 7.98, 53.06], [-10.82, 6.3, 53.94], [-6.6, 6.36, 50.9], [-6.21, 2.51, 51.75], [-7.81, 0.57, 51.41], [-8.01, 4.29, 51.88], [-10.5, 6.63, 49.59], [-3.15, 0.55, 49.48], [-9.1, 0.41, 49.24], [-4.62, 6.74, 49.04], [-6.17, 2.55, 47.07], [-6.19, 6.7, 47.08], [-7.81, 4.79, 47.08], [-7.82, 0.32, 47.08], [-4.73, 6.69, 45.03], [-9.0, 0.48, 44.84], [-3.31, 0.47, 44.84], [-10.4, 6.68, 44.64], [-6.17, 6.69, 42.59], [-6.19, 2.56, 42.6], [-7.81, 0.65, 42.6], [-7.82, 4.46, 42.6], [-10.41, 6.69, 40.54], [-3.32, 0.48, 40.35], [-3.31, 4.61, 40.36], [-4.72, 6.68, 40.16], [-6.17, 2.55, 38.11], [-6.19, 6.7, 38.11], [-7.81, 4.79, 38.12], [-7.82, 0.32, 38.11], [-4.73, 6.69, 36.06], [-9.0, 0.48, 35.87], [-3.31, 0.47, 35.87], [-10.4, 6.68, 35.68], [-6.17, 6.69, 33.62], [-6.19, 2.56, 33.63], [-7.81, 0.65, 33.63], [-7.82, 4.46, 33.63], [-10.33, 6.71, 31.61], [-3.22, 0.57, 31.29], [-8.88, 0.47, 31.3], [-4.76, 6.82, 31.21], [-5.68, 2.39, 28.67], [-6.31, 6.75, 29.17], [-7.67, 4.55, 29.12], [-7.99, 0.33, 28.92], [-4.47, 6.8, 27.4], [-7.97, 6.45, 27.47]], "relaxed_positions_A": [[-3.87, 6.65, 6.58], [-1.33, 2.4, 6.54], [-2.9, 0.2, 7.54], [-2.56, 4.22, 7.27], [-11.12, 6.49, 7.72], [-0.09, 2.33, 7.81], [-5.88, 4.53, 7.68], [-11.07, 0.46, 7.77], [-1.11, 2.46, 9.3], [-3.96, 2.71, 8.66], [-4.41, 6.54, 9.36], [-1.64, 6.8, 8.92], [-0.1, 4.3, 10.61], [-11.21, 0.11, 10.56], [-2.87, 2.4, 10.41], [-2.76, 6.5, 10.41], [-3.03, 0.43, 10.38], [-2.65, 4.66, 10.48], [-4.22, 6.78, 11.86], [-1.46, 6.78, 11.86], [-1.38, 2.64, 11.94], [-4.3, 2.64, 11.94], [-2.84, 0.07, 13.32], [-2.84, 4.21, 13.32], [0.0, 6.49, 13.32], [0.0, 2.36, 13.32], [-5.68, 4.54, 13.32], [0.0, 0.53, 13.32], [-1.38, 2.64, 14.7], [-4.3, 2.64, 14.7], [-4.22, 6.78, 14.78], [-1.46, 6.78, 14.78], [0.0, 4.21, 16.16], [0.0, 0.07, 16.16], [-2.84, 2.35, 16.16], [-2.84, 6.51, 16.16], [-2.84, 0.39, 16.16], [-2.84, 4.67, 16.16], [-4.22, 6.78, 17.54], [-1.46, 6.78, 17.54], [-1.38, 2.64, 17.63], [-4.3, 2.64, 17.63], [-2.84, 0.07, 19.01], [-2.84, 4.21, 19.01], [0.0, 6.49, 19.01], [0.0, 2.36, 19.01], [-5.68, 4.54, 19.01], [0.0, 0.53, 19.01], [-1.38, 2.64, 20.38], [-4.3, 2.64, 20.38], [-4.3, 6.75, 20.56], [-1.57, 6.8, 20.35], [-11.26, 4.35, 21.79], [-0.19, 0.15, 21.71], [-2.83, 2.4, 21.84], [-2.9, 6.47, 21.89], [-2.73, 0.42, 21.88], [-2.92, 4.67, 21.78], [-4.05, 6.75, 23.44], [-1.2, 6.63, 22.93], [-1.55, 2.64, 23.47], [-4.53, 2.49, 23.01], [-2.75, 0.09, 24.88], [-2.62, 4.33, 26.05], [-0.09, 6.53, 24.54], [-5.46, 2.42, 24.54], [-5.65, 4.4, 24.79], [-0.15, 0.49, 24.65], [-4.09, 2.17, 25.67], [-1.56, 6.45, 25.82], [-9.55, 6.65, 6.58], [-7.01, 2.4, 6.54], [-8.59, 0.2, 7.54], [-8.25, 4.22, 7.27], [-5.44, 6.49, 7.72], [-5.77, 2.33, 7.81], [-0.2, 4.53, 7.68], [-5.39, 0.46, 7.77], [-6.79, 2.46, 9.3], [-9.64, 2.71, 8.66], [-10.09, 6.54, 9.36], [-7.32, 6.8, 8.92], [-5.78, 4.3, 10.61], [-5.52, 0.11, 10.56], [-8.56, 2.4, 10.41], [-8.44, 6.5, 10.41], [-8.71, 0.43, 10.38], [-8.34, 4.66, 10.48], [-9.9, 6.78, 11.86], [-7.15, 6.78, 11.86], [-7.06, 2.64, 11.94], [-9.99, 2.64, 11.94], [-8.52, 0.07, 13.32], [-8.52, 4.21, 13.32], [-5.68, 6.49, 13.32], [-5.68, 2.36, 13.32], [-11.37, 4.54, 13.32], [-5.68, 0.53, 13.32], [-7.06, 2.64, 14.7], [-9.99, 2.64, 14.7], [-9.9, 6.78, 14.78], [-7.15, 6.78, 14.78], [-5.68, 4.21, 16.16], [-5.68, 0.07, 16.16], [-8.52, 2.35, 16.16], [-8.52, 6.51, 16.16], [-8.52, 0.39, 16.16], [-8.52, 4.67, 16.16], [-9.9, 6.78, 17.54], [-7.15, 6.78, 17.54], [-7.06, 2.64, 17.63], [-9.99, 2.64, 17.63], [-8.52, 0.07, 19.01], [-8.52, 4.21, 19.01], [-5.68, 6.49, 19.01], [-5.68, 2.36, 19.01], [-11.37, 4.54, 19.01], [-5.68, 0.53, 19.01], [-7.06, 2.64, 20.38], [-9.99, 2.64, 20.38], [-10.03, 6.76, 20.62], [-7.32, 6.69, 20.32], [-5.67, 4.26, 21.73], [-5.68, 0.14, 21.98], [-8.51, 2.33, 21.89], [-8.51, 6.57, 21.89], [-8.32, 0.35, 21.94], [-8.71, 4.67, 21.98], [-9.54, 6.84, 23.52], [-6.85, 6.49, 22.95], [-7.22, 2.67, 23.42], [-10.05, 2.42, 23.29], [-8.34, 0.3, 24.74], [-8.58, 4.48, 24.49], [-5.77, 6.38, 24.66], [-0.12, 2.34, 24.48], [-11.04, 4.57, 24.41], [-5.97, 0.48, 24.48], [-0.66, 2.87, 26.24], [-7.58, 6.58, 25.62], [-3.7, 3.9, 53.07], [-5.18, 2.22, 53.95], [-0.96, 2.28, 50.91], [-0.57, 6.72, 51.76], [-2.17, 4.78, 51.42], [-2.37, 0.21, 51.89], [-4.86, 2.55, 49.6], [-8.87, 4.76, 49.49], [-3.46, 4.61, 49.25], [-10.34, 2.67, 49.05], [-0.53, 6.76, 47.08], [-0.55, 2.62, 47.09], [-2.17, 0.71, 47.09], [-2.17, 4.52, 47.09], [-10.45, 2.61, 45.04], [-3.36, 4.68, 44.85], [-9.03, 4.68, 44.85], [-4.76, 2.61, 44.65], [-0.53, 2.62, 42.6], [-0.55, 6.76, 42.61], [-2.17, 4.86, 42.61], [-2.17, 0.38, 42.6], [-4.77, 2.61, 40.55], [-9.04, 4.68, 40.36], [-9.03, 0.53, 40.37], [-10.44, 2.61, 40.17], [-0.53, 6.76, 38.12], [-0.55, 2.62, 38.12], [-2.17, 0.71, 38.12], [-2.17, 4.52, 38.12], [-10.45, 2.61, 36.07], [-3.36, 4.68, 35.88], [-9.03, 4.68, 35.88], [-4.76, 2.61, 35.69], [-0.53, 2.62, 33.63], [-0.55, 6.76, 33.64], [-2.17, 4.86, 33.64], [-2.17, 0.38, 33.64], [-4.95, 2.61, 31.51], [-8.94, 4.72, 31.36], [-3.55, 4.7, 31.5], [-10.33, 2.63, 31.34], [-0.87, 6.83, 29.62], [-0.46, 2.81, 29.37], [-2.08, 0.91, 29.0], [-2.29, 4.52, 29.23], [-10.4, 3.55, 27.33], [-4.04, 1.1, 27.3], [-9.38, 8.04, 53.07], [-10.86, 6.36, 53.95], [-6.64, 6.43, 50.91], [-6.25, 2.58, 51.76], [-7.85, 0.63, 51.42], [-8.05, 4.35, 51.89], [-10.54, 6.7, 49.6], [-3.19, 0.62, 49.49], [-9.14, 0.47, 49.25], [-4.66, 6.81, 49.05], [-6.21, 2.62, 47.08], [-6.24, 6.76, 47.09], [-7.85, 4.86, 47.09], [-7.86, 0.38, 47.09], [-4.77, 6.75, 45.04], [-9.04, 0.54, 44.85], [-3.35, 0.53, 44.85], [-10.44, 6.75, 44.65], [-6.21, 6.76, 42.6], [-6.24, 2.62, 42.61], [-7.85, 0.71, 42.61], [-7.86, 4.52, 42.6], [-10.45, 6.75, 40.55], [-3.36, 0.54, 40.36], [-3.35, 4.68, 40.37], [-4.76, 6.75, 40.17], [-6.21, 2.62, 38.12], [-6.24, 6.76, 38.12], [-7.85, 4.86, 38.12], [-7.86, 0.38, 38.12], [-4.77, 6.75, 36.07], [-9.04, 0.54, 35.88], [-3.35, 0.53, 35.88], [-10.44, 6.75, 35.69], [-6.21, 6.76, 33.63], [-6.24, 2.62, 33.64], [-7.85, 0.71, 33.64], [-7.86, 4.52, 33.64], [-10.36, 6.78, 31.62], [-3.28, 0.68, 31.32], [-8.92, 0.53, 31.32], [-4.78, 6.89, 31.22], [-5.67, 2.65, 28.41], [-6.36, 6.86, 29.21], [-7.73, 4.66, 29.13], [-8.01, 0.46, 28.94], [-4.51, 6.89, 27.41], [-8.0, 6.63, 27.47]], "largest_force_eV_per_A": 0.041}, "notes_on_the_results": {"warnings": ["Pb₂ZrTiO₆'s bare levels, and so the dipole, are those of its partly filled plane, and may be far from a real surface's. So may the line-up, where the crystals hardly bond.", "Alone, the slab of Cu₂HgSiTe₄ carries a field, by which its bare levels were moved 0.14 eV.", "In the slab of Cu₂HgSiTe₄, the elements' potentials have shifted from the bulk's by amounts that differ by 0.27 eV, and their mean places its edges.", "Alone, the slab of Cu₂HgSiTe₄ has states deep in its gap, as a face that isn't fully reconstructed does. Its bare levels, the dipole and the work may therefore be far from a real surface's, and so may the line-up where the crystals hardly bond.", "The joined cell has rearranged, moving an atom of O in Pb₂ZrTiO₆ by 2.1 Å and an atom of Cu in Cu₂HgSiTe₄ by 2.3 Å, and another search could end elsewhere.", "The crystals have begun to react or mix, and the values include that. These atoms have lost at least half of their shortest bonds to their own crystal, and are bonded to the other: 1 Te of Cu₂HgSiTe₄ (from Cu to O).", "Alone, the slab of Pb₂ZrTiO₆ has rearranged, moving an atom of O by 2.9 Å. Its bare levels are that slab's, and the work is measured against it.", "Alone, the slab of Cu₂HgSiTe₄ has rearranged, moving an atom of Cu by 2.3 Å. Its bare levels are that slab's, and the work is measured against it.", "The two joined cells are within 0.1 J/m² of each other, so either may form. The standard errors allow half of the differences between their values.", "The comparison with measurements had each search's own bare slabs and joined cell, so it doesn't test a work that is found this way.", "The comparison with measurements had no search of the whole zone, and took every spin–orbit shift from r²SCAN, so it doesn't test how the edges of Pb₂ZrTiO₆ and Cu₂HgSiTe₄ are found here."]}, "run_times": ["structure search with the learned potential PET-MAD and D3 (236 atoms): 732 s on 16 vCPUs (AMD EPYC).", "r²SCAN+rVV10 potentials and edges of a bulk crystal in our DFT code, 2 runs (8 to 10 atoms): 7 to 10 s each on 16 vCPUs (AMD EPYC).", "HSE06 band edges of a bulk crystal in our DFT code, 2 runs (8 to 10 atoms): 24 to 39 s each on 16 vCPUs (AMD EPYC, Intel Xeon).", "r²SCAN+rVV10 relaxation of a slab in our DFT code, 3 runs (96 to 236 atoms): 112 to 2,691 s each on 16 vCPUs (AMD EPYC, Intel Xeon).", "r²SCAN+rVV10 single point of a slab in our DFT code (236 atoms): 755 s on 60 vCPUs (AMD EPYC).", "r²SCAN+rVV10 single point of a slab in our DFT code, 2 runs (96 to 140 atoms): 112 to 283 s each on 16 vCPUs (AMD EPYC, Intel Xeon).", "r²SCAN+rVV10 single point of the table's slab in our DFT code (140 atoms): 216 s on 16 vCPUs (Intel Xeon).", "r²SCAN+rVV10 single point of a slab in our DFT code, 2 runs (236 atoms): 787 to 1,171 s each on 32 vCPUs (Intel Xeon).", "r²SCAN+rVV10 single point of a slab in our DFT code, 2 runs (96 to 140 atoms): 82 to 131 s each on 16 vCPUs (AMD EPYC, Intel Xeon).", "potentials and band edges of a bulk crystal in our DFT code, in r²SCAN+rVV10, 2 runs (8 to 10 atoms): 7 to 8 s each on 16 vCPUs (AMD EPYC, Intel Xeon).", "search of a film's placings with the learned potential PET-MAD and D3 (236 atoms): 181 s on 16 vCPUs (AMD EPYC).", "r²SCAN+rVV10 relaxation of a slab in our DFT code (236 atoms): 576 s on 32 vCPUs (AMD EPYC).", "HSE06 band edges of Pb₂ZrTiO₆, at listed points and over the zone, in our DFT code (10 atoms): 21 s on 16 vCPUs (AMD EPYC).", "HSE06 band edges of Pb₂ZrTiO₆ over the zone, without and with spin–orbit coupling, each started from r²SCAN, in our DFT code (10 atoms): 351 s on 16 vCPUs (Intel Xeon).", "HSE06 band edges of Cu₂HgSiTe₄, at listed points and over the zone, in our DFT code (8 atoms): 18 s on 16 vCPUs (Intel Xeon).", "HSE06 band edges of Cu₂HgSiTe₄ over the zone, without and with spin–orbit coupling, each started from r²SCAN, in our DFT code (8 atoms): 252 s on 16 vCPUs (Intel Xeon)."]}